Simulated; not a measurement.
{"formula": "FrCm(SO4)2", "space_group": "P-3", "property": "magnetic ground state among collinear orders", "method": {"name": "r²SCAN", "program": "dft", "known_error": "On compounds of Ce, Yb and the actinides in our tests, it told rightly whether a magnet has a net moment or is an antiferromagnet in 29 of 41, and gave moments to 30 of 43 that have no magnetic order."}, "notes": ["The moments are spins alone, and a site's is that within a sphere whose radius is about 0.4 of its atom's shortest bond.", "The values with spin–orbit coupling rest on a further run, with no atom moved and the spins started along c. All the others leave it out.", "Nearly all the compounds of Cm and Fr from which the hull is built are copies of like elements' compounds, so a missing competing phase is likelier than usual.", "The gap in r²SCAN is typically 20 to 30% too narrow, by our tests.", "With spin–orbit coupling a gap in r²SCAN is usually too narrow, so it needn't be nearer the real one than the gap without.", "The nearest spins form triangles, whose three spins can't all be opposed. So a non-collinear order, which this search leaves out, may be lower."], "caution": "Some of these results are doubtful; see the notes after them.", "values": {"magnetic_order": "antiferromagnetic", "kind_of_order_is_decided_in_this_method": false, "net_moment_μB_per_formula_unit": 0.0, "site_moments_μB": {"Cm": [6.42, -6.42]}, "with_spin_orbit": {"sizes_of_spin_moments_μB": {"Cm": 6.25}}, "without_it_on_the_same_k_points": {"sizes_of_spin_moments_μB": {"Cm": 6.42}}, "list_of_orders": [{"order": "the ground state's order (spins opposed in 2/3 of the Cm–Cm pairs at 5.39 Å and none at 9.02 Å)", "energy_meV_per_magnetic_atom": -0.4}, {"order": "spins opposed in 2/3 of the Cm–Cm pairs at 5.39 Å and all at 9.02 Å", "energy_meV_per_magnetic_atom": -0.4}, {"order": "parallel spins", "energy_meV_per_magnetic_atom": 0}, {"order": "spins opposed in none of the Cm–Cm pairs at 5.39 Å and all at 9.02 Å", "energy_meV_per_magnetic_atom": 0.0}]}, "structure": {"cell": {"a": 5.395, "c": 9.021}, "sites": [["Fr", "1a", 0, 0, 0], ["Cm", "1b", 0, 0, 0.5], ["S", "2d", "1/3", "2/3", 0.2839], ["O", "2d", "1/3", "2/3", 0.1231], ["O", "6g", 0.109, 0.3844, 0.3424]], "relaxed_in": "r²SCAN", "starting_structure": "a guess, made by putting other elements into another crystal's structure, with its cell estimated from like compounds, by learned potentials and a fit to DFT's volumes"}, "ground_state": {"method": "r²SCAN", "program": "dft", "energy_above_hull_meV_per_atom": 8}, "notes_on_the_results": {"notes": ["By their coarse meshes of k-points, the list's energies can be several meV off.", "The lowest orders that were compared lie within 1 meV per magnetic atom of each other, so in this method the crystal would order only below about 10 K, if at all, unless other pairs of spins couple more strongly.", "The magnetic order is undecided, since the lowest states are too close to rank with confidence. One of them has a net moment of 7.0 μB per formula unit, and the values are for another. Spins are opposed in 2/3 of the Cm–Cm pairs at 5.39 Å. The spins form alternating (100) layers, 4.7 Å apart.", "This is the lowest state found from four collinear starts. The list's distances and energies, per Cm, are from rougher runs with fewer k-points, on the structure relaxed from parallel spins. With the full k-points, and relaxed only where that promised a gain, this state lies 0.4 meV per Cm below parallel spins. Relaxing this order promised next to no gain, so its structure is the one to which the parallel start relaxed."]}}